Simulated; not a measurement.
{"material": "Pa-3 FeS₂(100) on P-4m2 AlInP₂(001) [zincblende (100)]", "family": "junctions of semiconductors and insulators", "design": {"substrate": "AlInP2", "film": "FeS2", "fit": 1}, "method": "One abrupt interface between two stoichiometric slabs in vacuum, at 0 K, with the film strained to the substrate. Indices are on the axes of each space group's standard setting. Each crystal was relaxed beforehand in r²SCAN+rVV10 in VASP. The learned potential PET-MAD ranked its faces and endings, and with D3 chose the arrangement, and but for magnetic metals and some other magnets set the film's thinning and inner displacements and each slab's far face, which DFT holds as they are. r²SCAN+rVV10 in our DFT code (PAW, 480 eV, dipole correction) relaxed up to 6 Å on each side of the interface, and the same atoms of each slab alone, for up to three pairs of endings. The values are those of the pair with the highest work of separation less the cost of its two cuts, which is the potential's less what the bare slabs gain in DFT. A further search with PET-MAD and D3 then tried AlInP₂(001) with endings that keep alternate atoms of a plane, as on a chessboard. Its best pair of endings was relaxed in the same way, with its next if that was within 0.5 J/m², unless the potential put them over 1.5 J/m² behind the first search's best. They're ranked against single points of the first search's leading pair on that build, whose relaxed bare film they use where they share it. In that ranking the cuts' costs are from the bare slabs' DFT energies, with the potential's allowance for one face of a slab having relaxed more than the other. Any lead of under 0.4 J/m² then counts as a tie, as does one against a further pair that rests on the cost of a slab whose two faces are unlike. Band edges are those of the unstrained bulk crystals in HSE06, plus any spin–orbit shift, lined up by the atoms' potentials in each slab's middle, and followed to the interface along any field there. The spin–orbit shifts of AlInP₂ are from r²SCAN in VASP.", "check_against_measurements": {"summary": "The valence offsets were compared with published measurements on 103 pairs, whatever face was measured, and the conduction offsets on 40, many of them derived from measured gaps. They were 0.91 and 0.93 eV off (root mean square). Half of the valence offsets were within 0.38 eV, but 19 missed by over 1 eV, and the worst by 3.9 eV. Sorted afterwards, those with a face that is said to be made neutral by a partly filled plane, or with a warning of a field, did no better than predicting no change, and those with a gap of over 6 eV were about 1.2 eV off. The work and the dipole are unchecked. About a fifth of the library was added after this comparison: most of its magnets, ordered alloys and semimetals, every crystal of over 24 atoms, and those with Pr, Nd or a noble gas.", "properties": {"valence offset": {"bar": "missed, with a mean error in a change of 0.92 eV, against a bar of 0.35 and 1.76 for predicting no change", "least_change_taken_as_resolved": "0.95 eV"}, "conduction offset": {"bar": "missed, with a mean error in a change of 0.70 eV, against a bar of 0.35 and 1.42 for predicting no change", "least_change_taken_as_resolved": "0.95 eV"}}}, "warnings": ["Under this face, AlInP₂'s ordered cell has planes with unlike shares of In and Al, where a random alloy's are alike. So its bare levels and the values belong to this ordering and ending, and needn't be the alloy's.", "AlInP₂ is a small ordered cell, which stands for a crystal whose mixed atoms are usually disordered. Its gap and band edges may differ from a random one's by a few tenths of an eV.", "Nothing tests how far the two crystals would react in time, or whether this interface could be grown. Other faces, endings or oxygen contents can give very different values."], "caution": "Some of these results are doubtful; see the notes after them.", "substrate": {"formula": "AlInP2", "space_group": "P-4m2", "lattice_lengths_A": [4.0, 4.0, 5.688], "face": "(001)", "cells_in_the_ending": 2, "outer_planes_before_relaxing": "Al, P₂ at 1.3 Å, In₂ at 2.8 Å", "on_the_relaxed_bare_face": "each element's outermost atom lies at a depth of 0.0 Å for Al, 0.1 Å for P and 1.7 Å for In", "hse06_gap_eV": 2.19, "r2scan_rvv10_gap_without_spin_orbit_coupling_eV": 1.84, "spin_orbit_coupling_included": true, "bare_ionisation_energy_eV": 5.54, "bare_electron_affinity_eV": 3.35}, "film": {"formula": "FeS2", "space_group": "Pa-3", "lattice_lengths_A": [5.389, 5.389, 5.389], "face": "(100)", "cells_in_the_ending": 1, "outer_planes_before_relaxing": "S₂, Fe₂ at 0.6 Å, S₂ at 1.2 Å, S₂ at 2.7 Å", "on_the_relaxed_bare_face": "each element's outermost atom lies at a depth of 0.0 Å for S and 0.7 Å for Fe", "note": "The lattice lengths are the unstrained crystal's, and the bare levels the strained film's.", "hse06_gap_eV": 2.24, "r2scan_rvv10_gap_without_spin_orbit_coupling_eV": 0.92, "spin_orbit_coupling_included": false, "bare_ionisation_energy_eV": 6.5, "bare_electron_affinity_eV": 4.26}, "fit": "1 cell of FeS₂(100) on 2 of AlInP₂(001), with [001] along [110], in 32.0 Å² and 86 atoms; the film is strained by +5.0% and +5.0% in the plane and −1.3% along its normal", "values": {"valence_offset_eV": -0.97, "conduction_offset_eV": -0.92, "work_of_separation_J_per_m2": 1.55, "shortest_distance_across_A": 2.38, "interface_dipole_eV": -0.01, "alignment": "staggered (type II), with the lower conduction edge in FeS₂ and the higher valence edge in AlInP₂"}, "standard_errors": {"work_of_separation_J_per_m2": 0.18, "valence_offset_eV": 0.12, "conduction_offset_eV": 0.12, "interface_dipole_eV": 0.81, "shortest_distance_across_A": 0.06}, "definitions": {"valence_offset_eV": "The film's valence edge less the substrate's.", "conduction_offset_eV": "The film's conduction edge less the substrate's.", "work_of_separation_J_per_m2": "The energy to part the interface into two relaxed slabs, with the film still strained.", "shortest_distance_across_A": "The shortest distance between an atom of the substrate and one of the film.", "interface_dipole_eV": "How far joining raises the film's levels against the substrate's, from where a common vacuum level puts them.", "standard_errors": "Rough allowances for tied endings, a field in a slab, charge in r²SCAN's bands or a semimetal's gap on the k-mesh. They aren't statistical, and leave out the method's own error."}, "search": ["the learned potential PET-MAD, with D3's dispersion, relaxed 32 placings in its first search and 30 more in its further one, and has a work of separation of 1.47 J/m² for the reported placing", "AlInP₂(001) is made neutral by a partly filled outer plane, and ends, before relaxing and in 2 cells of its face, in Al, P₂ at 1.3 Å, In₂ at 2.8 Å", "FeS₂ ends, before relaxing and in one cell of its face, in S₂, Fe₂ at 0.6 Å, S₂ at 1.2 Å, S₂ at 2.7 Å", "AlInP₂'s indices are on its ordered cell's axes, and its (001) is the (100) face of its parent zincblende"], "other_endings": null, "bonding": "shortest distance across 2.38 Å (Fe–P, the film's atom first); contacts within 1.17 times their covalent radii and 0.7 Å of both atoms' shortest: Fe–P 6.3 per nm² at 2.38–2.50 Å, S–Al 6.3 per nm² at 2.44–2.45 Å, Fe–Al 3.1 per nm² at 2.50 Å", "structure": {"cell_A": [[4.0, 4.0, 0.0], [-4.0, 4.0, 0.0], [0.0, 0.0, 57.6]], "symbols": "Al P P In In P P Al Al P P In In P P Al Al P P In In P P Al Al P P In In P P Al S S Fe Fe S S S S Fe Fe S S S S Fe Fe S S S S Fe Fe S S S S Fe Fe S S S S Fe Fe S S S S Fe Fe S S S S Fe Fe S S S S Fe Fe S S", "substrate_atoms": 32, "positions_from_the_learned_potential_A": [[1.99, 2.0, 6.57], [2.0, 4.2, 6.63], [-2.0, 3.8, 6.63], [-0.0, 8.0, 8.25], [-0.0, 4.0, 8.26], [0.0, 6.0, 9.82], [-0.0, 2.0, 9.82], [2.0, 2.0, 11.1], [2.0, 6.0, 11.1], [2.0, 4.0, 12.4], [-2.0, 4.0, 12.4], [0.0, 0.0, 13.95], [0.0, 4.0, 13.95], [-0.0, 6.0, 15.5], [0.0, 2.0, 15.5], [2.0, 2.0, 16.79], [2.0, 6.0, 16.79], [2.0, 4.0, 18.09], [-2.0, 4.0, 18.09], [0.0, 0.0, 19.64], [0.0, 4.0, 19.64], [-0.0, 6.0, 21.19], [0.0, 2.0, 21.19], [-2.0, 5.97, 22.48], [-2.0, 2.03, 22.48], [2.02, 4.0, 23.71], [-2.06, 4.0, 23.8], [3.89, 4.04, 25.41], [0.03, 4.06, 25.24], [0.1, 5.95, 26.87], [0.29, 2.09, 26.83], [-1.84, 2.55, 27.51], [-2.27, 2.71, 51.03], [0.73, 3.72, 51.03], [-0.29, 1.82, 50.37], [-0.17, 5.7, 50.37], [-2.27, 4.64, 49.98], [2.65, 3.71, 49.97], [0.63, 5.7, 48.4], [-0.29, 2.62, 48.4], [1.71, 3.7, 47.82], [-2.29, 3.7, 47.82], [-1.21, 5.7, 47.22], [-0.29, 0.78, 47.22], [-2.28, 2.8, 45.77], [0.82, 3.71, 45.77], [-0.28, 1.71, 45.17], [-0.28, 5.71, 45.17], [-2.28, 4.61, 44.58], [2.62, 3.7, 44.57], [0.62, 5.7, 43.11], [-0.28, 2.61, 43.11], [1.72, 3.71, 42.51], [-2.28, 3.7, 42.52], [-1.19, 5.71, 41.91], [-0.28, 0.8, 41.91], [-2.28, 2.8, 40.46], [0.82, 3.71, 40.45], [-0.28, 1.71, 39.85], [-0.28, 5.71, 39.85], [-2.28, 4.61, 39.26], [2.62, 3.7, 39.25], [0.62, 5.7, 37.8], [-0.28, 2.61, 37.79], [1.72, 3.71, 37.19], [-2.28, 3.7, 37.2], [-1.19, 5.71, 36.59], [-0.28, 0.8, 36.59], [-2.28, 2.8, 35.14], [0.82, 3.71, 35.14], [-0.28, 1.71, 34.53], [-0.28, 5.71, 34.54], [-2.28, 4.61, 33.94], [2.62, 3.7, 33.93], [0.63, 5.7, 32.49], [-0.27, 2.62, 32.48], [1.72, 3.72, 31.88], [-2.26, 3.71, 31.89], [-1.19, 5.72, 31.27], [-0.27, 0.8, 31.29], [-2.26, 2.73, 29.87], [0.81, 3.73, 29.77], [-0.23, 1.62, 29.21], [-0.4, 5.75, 29.17], [-2.23, 4.68, 28.61], [2.63, 3.75, 28.64]], "relaxed_positions_A": [[1.99, 2.0, 6.57], [2.0, 4.2, 6.63], [-2.0, 3.8, 6.63], [-0.0, 8.0, 8.25], [-0.0, 4.0, 8.26], [0.0, 6.0, 9.82], [-0.0, 2.0, 9.82], [2.0, 2.0, 11.1], [2.0, 6.0, 11.1], [2.0, 4.0, 12.4], [-2.0, 4.0, 12.4], [0.0, 0.0, 13.95], [0.0, 4.0, 13.95], [0.0, 6.0, 15.5], [0.0, 2.0, 15.5], [2.0, 2.0, 16.79], [2.0, 6.0, 16.79], [2.0, 4.0, 18.09], [-2.0, 4.0, 18.09], [0.0, 0.0, 19.64], [0.0, 4.0, 19.64], [0.0, 6.0, 21.19], [0.0, 2.0, 21.19], [-2.0, 5.96, 22.48], [-2.0, 2.02, 22.48], [2.02, 3.99, 23.72], [-2.07, 3.99, 23.82], [3.88, 4.02, 25.43], [0.03, 4.06, 25.23], [0.13, 5.94, 26.88], [0.34, 2.09, 26.83], [-1.8, 2.56, 27.48], [-2.27, 2.72, 51.07], [0.73, 3.72, 51.07], [-0.29, 1.82, 50.41], [-0.17, 5.7, 50.41], [-2.27, 4.65, 50.02], [2.65, 3.72, 50.02], [0.63, 5.71, 48.44], [-0.29, 2.62, 48.44], [1.71, 3.71, 47.86], [-2.29, 3.71, 47.87], [-1.21, 5.71, 47.27], [-0.29, 0.79, 47.27], [-2.28, 2.81, 45.82], [0.81, 3.72, 45.82], [-0.28, 1.71, 45.22], [-0.28, 5.71, 45.22], [-2.28, 4.62, 44.62], [2.62, 3.71, 44.62], [0.62, 5.71, 43.16], [-0.28, 2.62, 43.16], [1.72, 3.72, 42.56], [-2.28, 3.71, 42.56], [-1.19, 5.72, 41.96], [-0.28, 0.81, 41.96], [-2.28, 2.81, 40.5], [0.81, 3.72, 40.5], [-0.28, 1.71, 39.9], [-0.28, 5.71, 39.9], [-2.28, 4.62, 39.3], [2.62, 3.71, 39.3], [0.62, 5.71, 37.84], [-0.28, 2.62, 37.84], [1.72, 3.72, 37.24], [-2.28, 3.71, 37.24], [-1.19, 5.72, 36.64], [-0.28, 0.81, 36.64], [-2.28, 2.81, 35.18], [0.81, 3.72, 35.18], [-0.28, 1.71, 34.58], [-0.28, 5.71, 34.58], [-2.28, 4.62, 33.98], [2.62, 3.71, 33.98], [0.63, 5.71, 32.52], [-0.27, 2.63, 32.51], [1.71, 3.72, 31.91], [-2.26, 3.71, 31.92], [-1.19, 5.73, 31.29], [-0.27, 0.81, 31.3], [-2.26, 2.76, 29.88], [0.81, 3.75, 29.78], [-0.25, 1.63, 29.22], [-0.4, 5.75, 29.2], [-2.24, 4.69, 28.61], [2.63, 3.75, 28.63]], "largest_force_eV_per_A": 0.015}, "notes_on_the_results": {"warnings": ["AlInP₂'s bare levels, and so the dipole, are those of its partly filled plane, and may be far from a real surface's. So may the line-up, where the crystals hardly bond.", "Another arrangement ties with the reported one, so its values could have come first.", "The comparison with measurements was made on an earlier build than this pair's runs, and wasn't repeated on theirs."], "why_null": "Values of other_endings that aren't known to be sound are left out."}, "run_times": ["structure search with the learned potential PET-MAD and D3 (86 atoms): 164 s on 16 vCPUs (AMD EPYC).", "r²SCAN+rVV10 potentials and edges of a bulk crystal in our DFT code, 2 runs (4 to 12 atoms): 5 to 13 s each on 16 vCPUs (AMD EPYC).", "HSE06 band edges of a bulk crystal in our DFT code, 2 runs (4 to 12 atoms): 7 to 9 s each on 16 vCPUs (AMD EPYC).", "r²SCAN+rVV10 relaxation of a slab in our DFT code, 3 runs (32 to 86 atoms): 33 to 153 s each on 16 vCPUs (AMD EPYC).", "r²SCAN+rVV10 single point of a slab in our DFT code, 3 runs (32 to 86 atoms): 14 to 105 s each on 16 vCPUs (AMD EPYC).", "structure search with the learned potential PET-MAD and D3 (86 atoms): 183 s on 16 vCPUs (Intel Xeon).", "r²SCAN+rVV10 single point of a slab in our DFT code, 7 runs (32 to 86 atoms): 19 to 227 s each on 8 vCPUs (AMD EPYC, Intel Xeon).", "potentials and band edges of a bulk crystal in our DFT code, in r²SCAN+rVV10, 2 runs (4 to 12 atoms): 5 to 6 s each on 16 vCPUs (Intel Xeon).", "r²SCAN+rVV10 relaxation of a slab in our DFT code, 2 runs (86 atoms): 226 to 299 s each on 16 vCPUs (AMD EPYC, Intel Xeon).", "r²SCAN+rVV10 relaxation of a slab in our DFT code, 2 runs (32 atoms): 69 to 105 s each on 8 vCPUs (Intel Xeon).", "energies of bare slabs, with their faces cut and relaxed, in the learned potential PET-MAD with D3, 2 runs (32 atoms): 26 to 30 s each on 4 vCPUs (AMD EPYC).", "HSE06 band edges of AlInP₂, at listed points and over the zone, in our DFT code (4 atoms): 9 s on 16 vCPUs (AMD EPYC).", "HSE06 band edges of FeS₂, at listed points and over the zone, in our DFT code (12 atoms): 10 s on 16 vCPUs (AMD EPYC)."]}